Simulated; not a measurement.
{"reaction": "ZrCl2F2 + HF → ZrClF3 + HCl", "what": "Protolysis in the gas: the F of HF takes the place of Cl on Zr, and that leaves with its H.", "about": "One reaction of two uncharged molecules in the gas. The first is a precursor for atomic layer or chemical vapour deposition, a fragment of one or the product of its earlier exchanges, and the other a co-reactant, etchant, by-product or radical that it may meet. Such reactions run where doses overlap, and are only analogues of those on a surface. The reaction was listed by rule, so the same pair may react faster in another way, and its molecules may never have been made. Each is taken as a monomer, though some, such as BH3 and many of Al's, dimerise. Formulas show which atoms are joined, and no multiple bonds.", "method": {"program": "PySCF 2.15.1, in Gaussian basis sets with density fitting. Elements beyond Kr have scalar-relativistic core potentials, and lighter ones no relativity.", "search": "The learned potential OrbMol-v2 searched each molecule's shapes, conformers and spins. It sought the path from random guesses with the bonds half made, and by drawing the free molecules together, and followed each saddle down on both sides. Isomers of one complex are taken to interconvert freely.", "structures": "The lowest few forms of each molecule and the lowest path's saddles were relaxed in ωB97X-D3(BJ), in def2-TZVP with def2-SVP on C and H. So were that path's intermediates, and the reactants' complex and the deepest one where the potential binds them by over 34 kJ/mol, in one whole spin. That functional also gave the harmonic vibrations (by finite differences), the dipoles, the Mayer bond orders and the Hirshfeld charges, whose free atoms are spherical, spin-restricted Hartree–Fock ones.", "energies": "Single points on those structures in def2-TZVPD, with no counterpoise correction. ωB97M-V is the main method, and each molecule has the spin that is lowest in it. Open shells are unrestricted, and so is a singlet saddle, pair's complex or molecule with a partly filled d shell, where ωB97X-D3(BJ) finds that lower. Those states were tested for stability only in that functional, from which the others start. The d⁰ molecules of Cr, Ru and Os were tested too, unless a doubt says otherwise, but are taken as open shells only where all four functionals prefer that by 8 kJ/mol or more, since exact exchange favours it. Other singlet molecules are restricted and untested. r²SCAN has no exact exchange, and usually puts barriers too low. Spin–orbit coupling is left out, but for the levels of free O, OH and halogen atoms, which are from separate first-order PBE0 runs in our DFT code.", "CCSD(T)": "On restricted Hartree–Fock orbitals with a frozen core, in def2-TZVPP, plus MP2's change on going to def2-QZVPP. It isn't extrapolated to a complete basis. Transition metals' outer s and p shells, and the d shells of Ga to Br and In to I, are correlated in these valence bases with no counterpoise correction, which overbinds their saddles and complexes (by up to 26 kJ/mol, or 39%, in a few tests in MP2).", "thermal_terms": "Ideal gases at 1 bar, of rigid rotors with unscaled harmonic vibrations, each in one conformer. The entropy of modes under about 100 cm⁻¹ is damped by Grimme's formula. All the methods share these terms.", "rates": "Transition-state theory from the free reactants over each saddle, with Eckart's tunnelling. That is in series with their meeting, as hard spheres 5 Å across, and with the products' parting, by detailed balance with such a meeting (or for a single product, with its falling apart at kT/h). They're forward rates, in the limit of high pressure, with any complex in a steady state. An error of 10 kJ/mol changes one eightfold at 300 °C. The shared entropies' error can be tenfold too, and isn't in the spread."}, "known_errors": ["Against measurements on small molecules, ωB97M-V missed three of our five marks. Its reaction enthalpies are off by 7 kJ/mol on average (8%) in 27 cases with no transition metal, which passed, and by 20 (24%) in 14 with one, which missed. Its 16 rates of abstraction are off threefold on average, which passed. Its 12 other rates are off twentyfold, and their changes between like cases by 106%, which missed. The worst are its only two of transition metals: Ti(NMe2)4 with NH3 is ten million times too slow, for no known reason, and Fe(CO)4 with H2, which changes spin, 20,000 times too fast. Its 20 activation energies are off by 7 kJ/mol (42%), which missed. In that order CCSD(T), which lacks that Ti case, is off by 6%, 16%, elevenfold, eightfold and 21%. Four more cases have no calculated rate. Nearly all the rates are of silanes and germanes, and none is of Mo, W, Ru, Rh or Ir, nor of an exchange between centres, a silylation, an addition to an oxo or a transfer of O.", "In 47 random cases with a rate, most of them small, a separate search from other random starts gave one over ten times higher in 1 (2%), by 300,000 times, and over ten times lower in 2.", "DFT refines only the potential's lowest saddle for a stage, unless that fails. "], "molecules": {"ZrCl2F2": {"spin": "singlet", "reacting_bonds": ["Zr–Cl 2.33 Å, order 1.06"], "charges_e": ["Zr +0.85"], "dipole_D": 0.12, "symmetry_number": 2}, "HF": {"spin": "singlet", "reacting_bonds": ["H–F 0.93 Å, order 0.97"], "dipole_D": 1.9, "symmetry_number": 1}, "ZrClF3": {"spin": "singlet", "reacting_bonds": ["Zr–F 1.89 Å, order 0.94"], "charges_e": ["Zr +0.96"], "dipole_D": 0.17, "symmetry_number": 3}, "HCl": {"spin": "singlet", "reacting_bonds": ["H–Cl 1.28 Å, order 0.99"], "dipole_D": 1.26, "symmetry_number": 1}}, "reaction_enthalpy_at_298_K_kJ_mol": {"ωB97M-V": -25.9, "PW6B95-D3(BJ)": -21.5, "PBE0-D3(BJ)": -19.1, "r²SCAN-D4": -25.3, "CCSD(T)": -21.0, "range": "6.8 kJ/mol, 30% of their mean size", "signs": "agree"}, "of_which_zero_point_kJ_mol": -4.5, "reaction_entropy_at_298_K_J_mol_K": -0.7, "ωB97M-V_reaction_free_energy_at_1_bar_kJ_mol": {"100 °C": -25.7, "200 °C": -25.8, "300 °C": -25.9, "400 °C": -26.0}, "paths": [{"whole_spin": "singlet", "tries": 192, "path": "The lowest found. A lower one may exist.", "stages": [{"saddle_between": "the reactants' complex and the products' complex, by descents in DFT", "imaginary_mode_cm-1": "466i", "enthalpy_over_the_free_reactants_at_298_K_kJ_mol": {"ωB97M-V": -9.8, "PW6B95-D3(BJ)": -3.8, "PBE0-D3(BJ)": -9.7, "r²SCAN-D4": -23.1, "CCSD(T)": -5.3, "range": "19.3 kJ/mol, 187% of their mean size", "signs": "agree"}, "of_which_zero_point_kJ_mol": -3.4, "entropy_at_298_K_J_mol_K": -137.0, "parting": ["Zr–Cl 2.64 Å, order 0.52", "H–F 1.21 Å, order 0.37"], "forming": ["Zr–F 2.11 Å, order 0.51", "H–Cl 1.50 Å, order 0.55"], "charge_on_the_first_reactants_atoms_e": 0.05, "structure_Å": "Zr 0.00 0.00 0.00; Cl -1.75 1.47 1.31; Cl -0.65 -2.08 0.81; F 1.37 0.73 1.07; F 0.98 -0.37 -1.57; F -1.43 0.97 -1.21; H -1.89 1.40 -0.18"}], "lowest_complexes_found": [{"what": "the reactants' complex", "enthalpy_over_the_free_reactants_at_298_K_kJ_mol": {"ωB97M-V": -34.5, "PW6B95-D3(BJ)": -30.1, "PBE0-D3(BJ)": -29.3, "r²SCAN-D4": -36.3, "range": "7.0 kJ/mol, 22% of their mean size", "signs": "agree"}, "entropy_at_298_K_J_mol_K": -118.5, "parting": ["Zr–Cl 2.39 Å, order 0.91", "H–F 0.94 Å, order 0.89"], "forming": ["Zr–F 2.47 Å, order 0.20", "H–Cl 2.33 Å, order 0.06"], "charge_on_the_first_reactants_atoms_e": -0.13}]}], "rates": {"°C": [100, 200, 300, 400], "log10_rate_constant_cm3_per_molecule_and_s": {"ωB97M-V": [-12.2, -12.4, -12.5, -12.5], "PW6B95-D3(BJ)": [-13.0, -13.0, -13.0, -12.9], "PBE0-D3(BJ)": [-12.2, -12.4, -12.5, -12.5], "r²SCAN-D4": [-10.4, -10.9, -11.2, -11.5], "CCSD(T)": [-12.9, -12.9, -12.9, -12.8], "range": [2.6, 2.1, 1.8, 1.4]}, "ωB97M-V_log10_chance_per_collision": [-2.9, -3.1, -3.3, -3.3], "ωB97M-V_limited_at_300_°C_by": "a saddle", "ωB97M-V_tunnelling_factor_at_the_highest_saddle": [1.0, 1.0, 1.0, 1.0]}, "doubts": ["Some of these results are doubtful; see the notes after them."], "notes_on_the_results": {"doubts": ["Its highest saddle lies below the free reactants in electronic energy, where transition-state theory overstates the rate. No barrier was sought on the way into the complex before it."]}, "run_times": ["search over shapes, conformers and spins, with the learned potential OrbMol-v2, 4 runs (2 to 5 atoms): 10 to 18 s each on 4 vCPUs (AMD EPYC, Intel Xeon).", "ωB97X-D3(BJ) relaxations and vibrations, and single points in four functionals, in PySCF, 2 runs (5 atoms): 95 to 106 s each on 8 vCPUs (AMD EPYC).", "ωB97X-D3(BJ) relaxations and vibrations, and single points in four functionals, in PySCF, 2 runs (2 atoms): 8 to 10 s each on 4 vCPUs (AMD EPYC).", "search for a reaction's path, with the learned potential OrbMol-v2, 2 runs (7 atoms): 125 to 154 s each on 16 vCPUs (AMD EPYC, Intel Xeon).", "ωB97X-D3(BJ) saddle search and vibrations, and single points in four functionals, in PySCF (7 atoms): 492 s on 8 vCPUs (AMD EPYC).", "ωB97X-D3(BJ) relaxation of a complex, its vibrations, and single points in four functionals, in PySCF (7 atoms): 476 s on 8 vCPUs (AMD EPYC).", "CCSD(T) in a triple-zeta basis, and MP2 in that and a quadruple-zeta one, in PySCF, 3 runs (5 to 7 atoms): 228 to 798 s each on 8 vCPUs (AMD EPYC, Intel Xeon).", "CCSD(T) in a triple-zeta basis, and MP2 in that and a quadruple-zeta one, in PySCF, 2 runs (2 atoms): 4 s each on 4 vCPUs (AMD EPYC)."]}